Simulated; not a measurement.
{"formula": "NaUO2(AsO4)", "space_group": "P-1", "property": "effective masses", "method": {"name": "r²SCAN without spin–orbit coupling or phonons, as the bare bands' conductivity masses, averaged over each edge's carriers at 300 K", "program": "The DFT code and BoltzTraP2 26.3.1"}, "notes": ["A carrier's mass is the harmonic mean over directions.", "The distance to the next band is the least at one k-point, among the states within 0.1 eV of the edge.", "A density-of-states mass gives the effective density of states at 300 K, and can lie under the conductivity mass where a band isn't parabolic.", "Values are capped at 50 mₑ. A heavier mass is only rough, and the interpolation's noise can make it far too light.", "In reality an actinide's 5f bands are much changed by spin–orbit coupling and by correlation, which are left out, so the figures for any edge that is made of them are only a rough guide.", "Coordinates of k are in the reciprocal axes of the conventional cell.", "The remaining notes are on the crystal's structure and ground state.", "Where empty 5f levels set the gap, that in r²SCAN can be far narrower than a hybrid functional's, and we haven't tested it against measurement.", "With spin–orbit coupling a gap in r²SCAN is usually too narrow, so it needn't be nearer the real one than the gap without."], "caution": "Some of these results are doubtful; see the notes after them.", "structure": {"cell": {"a": 5.377, "b": 5.748, "c": 9.693, "alpha": 92.5, "beta": 98.39, "gamma": 103.12}, "sites": [["Na", "2i", 0.0785, 0.4779, 0.7942], ["U", "1a", 0, 0, 0], ["U", "1h", 0.5, 0.5, 0.5], ["As", "2i", 0.4407, 0.026, 0.7366], ["O", "2i", 0.1873, 0.4368, 0.3929], ["O", "2i", 0.1806, 0.3094, 0.018], ["O", "2i", 0.2547, 0.8984, 0.8528], ["O", "2i", 0.2477, 0.885, 0.1835], ["O", "2i", 0.3407, 0.2638, 0.6745], ["O", "2i", 0.4035, 0.8104, 0.608]], "relaxed_in": "r²SCAN", "starting_structure": "a guess, made by putting other elements into another crystal's structure, and relaxing or resizing it with learned potentials"}, "values": {"electron_mass_mₑ": "over 50", "electron_masses_by_direction_mₑ": {"at 3° from a": "over 50", "at 5° from the normal to the ac plane": "over 50", "normal to the ab plane": "over 50"}, "electron_density_of_states_mass_mₑ": 36, "effective_density_of_conduction_states_at_300_K_per_cm3": 5.4e+21, "conduction_bottom_at": "zone-boundary point k = (0.5, −0.5, 0)", "distance_to_the_next_conduction_band_eV": 0.15, "hole_mass_mₑ": 6.9, "hole_masses_by_direction_mₑ": {"along b": 3.6, "at 9° from the normal to the bc plane": 6.7, "normal to the ab plane": "over 50"}, "hole_density_of_states_mass_mₑ": 7.0, "effective_density_of_valence_states_at_300_K_per_cm3": 4.6e+20, "valence_top_at": "zone-boundary point k = (0.5, −0.5, 0)", "distance_to_the_next_valence_band_eV": 0.31}, "ground_state": {"method": "r²SCAN", "program": "dft", "energy_above_hull_meV_per_atom": 0, "magnetic_order": "none"}, "notes_on_the_results": {"notes": ["Electrons, whose edge lies at the zone-boundary point k = (0.5, −0.5, 0): 1100 mₑ at 3° from a, 3700 at 5° from the normal to the ac plane and 38000 normal to the ab plane, with a harmonic mean of 2600. Their density-of-states mass, with all bands and valleys, is 36.1 mₑ. At the edge's own wavevector, the next band lies 0.25 eV higher. Among the states within 0.1 eV of the edge, that vertical distance falls to about 0.15 eV.", "Holes, whose edge lies at the zone-boundary point k = (0.5, −0.5, 0): 3.56 mₑ along b, 6.71 at 9° from the normal to the bc plane and 240 normal to the ab plane, with a harmonic mean of 6.91. Their density-of-states mass, with all bands and valleys, is 6.98 mₑ. At the edge's own wavevector, the next band lies 0.53 eV lower. Among the states within 0.1 eV of the edge, that vertical distance falls to about 0.31 eV.", "The gap of these bands, 2.47 eV, is well under HSE06's with spin–orbit coupling, 4.14, so their edges may be other states than the real ones, or have other shapes."], "on_the_method": {"known_error": "We have no test on bands as narrow as its electrons' and holes', whose masses depend strongly on the functional, and whose real carriers often hop as small polarons."}}, "run_times": {"this_property": ["r²SCAN single point with band energies, 4 runs (18 atoms, 32 k-points): from 11 s (bands at 99 k-points) to 59 s (bands at 320 k-points) on 16 vCPUs (Intel Xeon), summing to 2.2 min.", "BoltzTraP2, band interpolation and Boltzmann transport (18 atoms, 8 bands, 362 irreducible k-points): 5 s on 4 vCPUs (AMD EPYC).", "Together these used 35 vCPU-minutes."]}}